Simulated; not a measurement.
{"formula": "NaSmSiO4", "space_group": "Pnma", "property": "effective masses", "method": {"name": "r²SCAN without spin–orbit coupling or phonons, as the bare bands' conductivity masses, averaged over each edge's carriers at 300 K", "program": "Our DFT code and BoltzTraP2 26.3.1"}, "notes": ["A carrier's mass is the harmonic mean over directions.", "The distance to the next band is the least at one k-point, among the states within 0.1 eV of the edge.", "Real 4f levels, which are left out, can lie within the gap, and then take the place of a band edge.", "Values are capped at 50 mₑ. A heavier mass is only rough, and the interpolation's noise can make it far too light.", "Coordinates of k are in the reciprocal axes of the conventional cell.", "The remaining notes are on the crystal's structure and ground state.", "Sm is calculated as trivalent, with its 4f electrons held in the core, so their moment and levels are left out. Its PAW file is pslibrary's, regenerated with an added f projector that was set by agreement with VASP.", "Sm's empty 4f level may really lie below the conduction band, and narrow the gap.", "The gap in r²SCAN is usually too narrow, unless a real 4f level lies inside it."], "caution": "Some of these results are doubtful; see the notes after them.", "values": {"electron_mass_mₑ": 0.54, "electron_masses_by_direction_mₑ": {"along c": 0.52, "along a": 0.54, "along b": 0.57}, "electron_density_of_states_mass_mₑ": 0.53, "effective_density_of_conduction_states_at_300_K_per_cm3": 9.8e+18, "conduction_bottom_at": "Γ", "distance_to_the_next_conduction_band_eV": 0.83, "hole_mass_mₑ": 3.2, "hole_masses_by_direction_mₑ": {"along b": 1.5, "along c": 3.7, "along a": "over 50"}, "hole_density_of_states_mass_mₑ": 6.4, "effective_density_of_valence_states_at_300_K_per_cm3": 4.1e+20, "valence_top_at": "zone-boundary point k = (0.5, 0, 0.5)", "distance_to_the_next_valence_band_eV": 0.0}, "structure": {"cell": {"a": 11.357, "b": 6.555, "c": 5.169}, "sites": [["Na", "4a", 0, 0, 0], ["Sm", "4c", 0.2184, 0.25, 0.5051], ["Si", "4c", 0.4025, 0.25, 0.0683], ["O", "4c", 0.0363, 0.25, 0.3217], ["O", "4c", 0.3909, 0.25, 0.7574], ["O", "8d", 0.168, 0.5554, 0.7042]], "relaxed_in": "r²SCAN", "starting_structure": "a guess, made by putting other elements into another crystal's structure, and relaxing or resizing it with learned potentials"}, "ground_state": {"method": "r²SCAN", "program": "our DFT code", "energy_above_hull_meV_per_atom": 0, "magnetic_order_without_4f_moments": "none"}, "notes_on_the_results": {"notes": ["Holes, whose edge lies at the zone-boundary point k = (0.5, 0, 0.5): 1.53 mₑ along b, 3.74 along c and 120 along a, with a harmonic mean of 3.22. Their density-of-states mass, with all bands and valleys, is 6.42 mₑ. Two bands meet at the edge, to within 5 meV.", "The remaining notes are on the crystal's structure and ground state.", "Learned potentials relaxed some other structures of this formula and put them higher, and DFT didn't calculate them, so one may still be lower."], "on_the_method": {"known_error": "We have no test on bands as narrow as its holes', whose masses depend strongly on the functional, and whose real carriers often hop as small polarons."}}, "run_times": {"this_property": ["Our DFT code, r²SCAN single point with band energies, 5 runs (28 atoms, 24 k-points): from 6 s (bands at 36 k-points) to 58 s (bands at 320 k-points) on 16 vCPUs, summing to 2.6 min.", "Our DFT code, r²SCAN single point with band energies (28 atoms, 24 k-points, bands at 4 k-points): 21 s on 4 vCPUs (Intel Xeon).", "BoltzTraP2, band interpolation and Boltzmann transport (28 atoms, 10 bands, 456 irreducible k-points): 15 s on 4 vCPUs (AMD EPYC).", "Together these used 44 vCPU-minutes."]}}